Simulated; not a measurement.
{"property": "how strain changes a point defect's energies", "host": "polar Hf0.5Zr0.5O2 with its cations ordered", "formula": "HfZrO4", "defect": "La on a site of Zr paired with a vacancy of O", "symbol": "La_Zr–v_O", "method": "Plane-wave PAW DFT, in a supercell of 144 sites with one k-point away from Γ, Gaussian smearing of 0.01 eV and no symmetry, at 0 K and without vibrations, dispersion or spin–orbit coupling. Each charge starts from its own lowest site, structure and spin, which a search of many sites, rebonded shapes and random moves had found in r²SCAN and HSE06, without strain and with an older build. HSE06 relaxed the atoms to 0.005 eV/Å without strain, and to 0.01 at each strain of the series. DD-r²SCAN and r²SCAN each moved the atoms again, without strain. Each method has its own lattice and elastic constants, and its cutoff's middle is 510 eV in HSE06, 570 eV in DD-r²SCAN and 570 eV in r²SCAN. DD-r²SCAN is a dielectric-dependent global hybrid on r²SCAN, whose 20.5% of exact exchange is the inverse of r²SCAN's optical permittivity. Each relaxed cell was searched for lower electronic states, with an open shell's net spin held. A strained one starts from the unstrained structure and magnetic order, so another form may come lower under strain. Dipoles come from the stress less the perfect supercell's, averaged over the defect's own symmetry. Charged formation energies have Kumagai and Oba's correction, with r²SCAN's static permittivity and its slope in the strain. Their dipoles take the band edge's own slope, in place of the program's estimated offset.", "known_error": "Against measurements, and as a share of their mean size, HSE06 missed the volumes of 12 dopants in Si, Ge, GaAs and diamond by 20% on average, the pressure shifts of 16 levels in Si, Ge, GaAs and InP by 19%, and the traceless dipoles of 6 defects in Si and diamond by 26%, with every clear sign right. Most of those levels' shifts are largely the band's own. No other host was checked, and so no oxide or nitride.", "definitions": "Strain and stress are positive in tension. The conventional cell's a lies along x and its b in the plane of x and y, and tensors are listed as xx, yy, zz, yz, xz and xy. The elastic dipole is minus the formation energy's slope in the strain, with the atoms' chemical potentials fixed. The relaxation volume is that energy's slope in the pressure, where 1 Å³ is 6.24 meV/GPa. It's the crystal's change of volume at a fixed number of sites. An atom's listed neighbours are only its nearest, and may leave out bonds that are over about a tenth longer. So these volumes and the series leave out the new site that a vacancy's atom may take elsewhere, which its formation volume and enthalpy would include. A charged defect's values depend on where its electrons go, and have the Fermi level tied to the valence band's top unless they name the conduction band. Where a strain splits either edge, dipoles and slopes take its mean, while the series takes the highest valence state and the lowest conduction one. Under biaxial strain the crystal is a film on the named plane with a free face, and under uniaxial stress a bar along the named direction with free sides, both by linear elasticity. The values hold only for the printed form and its copies under the host's symmetry. Any form on an unlike site or along an unlike bond wasn't strained, though it can lie close in energy and have slopes of the other sign.", "notes": ["By the search it can also take the charge -3 and +2, at which it wasn't strained.", "All the methods share a supercell and k-point that needn't have the host's symmetry. Where an unpaired electron has nearly equal orbitals to choose from, that can pick one or turn the dipole."], "host_crystal": {"space_group": "Pc", "a_b_c_Å": {"HSE06": [5.256, 5.046, 5.072], "DD-r²SCAN": [5.242, 5.034, 5.059], "r²SCAN": [5.265, 5.051, 5.078]}, "β_in_HSE06_degrees": 90.2, "volume_per_atom_Å3": {"HSE06": 11.21, "DD-r²SCAN": 11.13, "r²SCAN": 11.25}, "bulk_modulus_GPa": {"HSE06": 215, "DD-r²SCAN": 227, "r²SCAN": 214}, "elastic_constants_in_HSE06_GPa": {"C11": 370, "C12": 141, "C13": 105, "C22": 415, "C23": 132, "C25": 3, "C33": 406, "C35": 3, "C44": 95, "C46": -2, "C55": 88, "C66": 130}, "band_gap_eV": {"HSE06": 5.63, "DD-r²SCAN": 6.36, "r²SCAN": 4.47}, "gap_under_pressure_meV_per_GPa": {"HSE06": 10.9, "DD-r²SCAN": 13.5, "r²SCAN": 13.0}, "dipole_to_add_per_unit_charge_for_the_conduction_band_in_HSE06_eV": [-0.3, 3.6, 4.3, 0.0, 0.6, 0.0]}, "states": [{"charge": 1, "net_spin_μB": 0, "structure_in_HSE06": {"point_group_within_0.1_Å": "1", "in_words": "One La has 6 O at 2.28 to 2.44 Å and 1 O at 2.76 Å, and lies 0.21 Å from a site of Zr, which in the perfect crystal has 7 neighbours at a mean 2.16 Å. A site of O, which in the perfect crystal has 3 neighbours at a mean 2.10 Å, is empty, with 1 La at 1.85 Å, 1 Hf at 2.37 Å and 1 Zr at 2.40 Å from its middle. The host's other largest moves are O by 0.37 Å.", "nearest_atoms_Å": ["La -0.35 0.77 0.37", "O 1.08 -2.75 -0.90", "O 0.99 2.05 1.70", "O -2.33 -0.15 -0.44", "Hf -0.21 -1.88 -2.39", "O -1.13 -0.14 2.40", "O 1.19 2.04 -1.00", "Zr 2.35 -1.82 0.46", "O -1.61 2.36 -0.97", "O -1.74 2.30 1.67", "O 1.41 -0.65 1.95"]}, "Bader_charges_and_volumes_in_HSE06": "La +2.17 e and 17.9 Å³; the perfect host's Hf +2.78 e and 9.7 Å³; the perfect host's O -1.38 e and 11.9 Å³; the perfect host's Zr +2.74 e and 9.8 Å³", "elastic_dipole_eV": {"HSE06": [11.9, 7.9, 13.5, 0.0, 0.0, -0.2], "DD-r²SCAN": [12.0, 7.4, 13.0, -0.4, 0.1, -0.4], "r²SCAN": [11.3, 6.9, 12.3, -0.3, 0.2, -0.3]}, "relaxation_volume_Å3": {"HSE06": 8.4, "DD-r²SCAN": 7.8, "r²SCAN": 7.7}, "relaxation_volume_with_the_Fermi_level_at_the_conduction_band_Å3": {"HSE06": 10.2, "DD-r²SCAN": 9.9, "r²SCAN": 9.8}, "slopes_of_the_formation_energy": {"meV_per_%_of_biaxial_strain": {"(0 0 1)": {"HSE06": -120, "DD-r²SCAN": -116, "r²SCAN": -108}}, "meV_per_%_of_strain_under_uniaxial_stress": {"[1 0 0]": {"HSE06": -74, "DD-r²SCAN": -76, "r²SCAN": -71}}}}, {"charge": 0, "net_spin_μB": 1, "structure_in_HSE06": {"point_group_within_0.04_Å": "1", "in_words": "One La has 6 O at 2.29 to 2.50 Å and 1 O at 2.81 Å, and lies 0.24 Å from a site of Zr, which in the perfect crystal has 7 neighbours at a mean 2.16 Å. A site of O, which in the perfect crystal has 3 neighbours at a mean 2.10 Å, is empty, with 1 La at 1.81 Å, 1 Hf at 2.25 Å and 1 Zr at 2.27 Å from its middle. The largest moments, in μB, are 0.27 on Hf, 0.22 on La and 0.22 on Zr.", "nearest_atoms_Å": ["La -0.34 0.76 0.36", "Hf -0.17 -1.83 -2.28", "Zr 2.22 -1.81 0.38", "O 0.99 2.06 1.71", "O -2.35 -0.14 -0.45", "O -1.14 -0.13 2.40", "O 1.19 2.06 -0.99", "O -1.62 2.38 -0.97", "O -1.77 2.32 1.69", "O 1.44 -0.65 2.01"]}, "Bader_charges_and_volumes_in_HSE06": "La +2.04 e and 18.1 Å³", "elastic_dipole_eV": {"HSE06": [9.8, 11.6, 12.7, 0.7, -1.3, 0.7], "DD-r²SCAN": [10.3, 11.8, 12.8, 0.4, -1.5, 0.7], "r²SCAN": [9.5, 11.0, 12.1, 0.4, -1.3, 0.7]}, "relaxation_volume_Å3": {"HSE06": 8.4, "DD-r²SCAN": 8.2, "r²SCAN": 8.1}, "slopes_of_the_formation_energy": {"meV_per_%_of_biaxial_strain": {"(0 0 1)": {"HSE06": -140, "DD-r²SCAN": -144, "r²SCAN": -131}}, "meV_per_%_of_strain_under_uniaxial_stress": {"[1 0 0]": {"HSE06": -44, "DD-r²SCAN": -45, "r²SCAN": -40}}}}, {"charge": -1, "net_spin_μB": 0, "structure_in_HSE06": {"point_group_within_0.1_Å": "1", "in_words": "One La has 6 O at 2.31 to 2.54 Å and 1 O at 2.84 Å, and lies 0.26 Å from a site of Zr, which in the perfect crystal has 7 neighbours at a mean 2.16 Å. A site of O, which in the perfect crystal has 3 neighbours at a mean 2.10 Å, is empty, with 1 La at 1.80 Å, 1 Hf at 2.15 Å and 1 Zr at 2.17 Å from its middle.", "nearest_atoms_Å": ["La -0.34 0.76 0.35", "Hf -0.13 -1.78 -2.19", "Zr 2.13 -1.78 0.32", "O 0.99 2.07 1.72", "O -2.38 -0.13 -0.44", "O -1.14 -0.11 2.41", "O 1.19 2.08 -0.98", "O -1.63 2.39 -0.97", "O -1.79 2.34 1.70", "O 1.46 -0.65 2.05"]}, "Bader_charges_and_volumes_in_HSE06": "La +2.02 e and 17.7 Å³", "elastic_dipole_eV": {"HSE06": [9.0, 15.7, 14.0, 1.4, -1.8, 0.9], "DD-r²SCAN": [9.8, 16.4, 14.3, 1.1, -2.1, 0.9], "r²SCAN": [8.7, 15.1, 13.6, 1.0, -1.8, 0.9]}, "relaxation_volume_Å3": {"HSE06": 9.4, "DD-r²SCAN": 9.4, "r²SCAN": 9.2}, "relaxation_volume_with_the_Fermi_level_at_the_conduction_band_Å3": {"HSE06": 7.7, "DD-r²SCAN": 7.3, "r²SCAN": 7.1}, "slopes_of_the_formation_energy": {"meV_per_%_of_biaxial_strain": {"(0 0 1)": {"HSE06": -166, "DD-r²SCAN": -175, "r²SCAN": -156}}, "meV_per_%_of_strain_under_uniaxial_stress": {"[1 0 0]": {"HSE06": -21, "DD-r²SCAN": -23, "r²SCAN": -17}}}}], "levels": [{"transition": "(+1/0)", "above_the_valence_band_eV": {"HSE06": 3.94, "DD-r²SCAN": 4.28, "r²SCAN": 3.15}, "growth_of_its_distance_from_the_valence_band_meV_per_GPa": {"HSE06": 0, "DD-r²SCAN": 3, "r²SCAN": 2}, "growth_of_its_distance_from_the_conduction_band_meV_per_GPa": {"HSE06": 11, "DD-r²SCAN": 11, "r²SCAN": 11}}, {"transition": "(0/-1)", "above_the_valence_band_eV": {"HSE06": 4.57, "DD-r²SCAN": 5.01, "r²SCAN": 3.8}, "growth_of_its_distance_from_the_valence_band_meV_per_GPa": {"HSE06": 6, "DD-r²SCAN": 8, "r²SCAN": 7}, "growth_of_its_distance_from_the_conduction_band_meV_per_GPa": {"HSE06": 5, "DD-r²SCAN": 6, "r²SCAN": 6}}], "agreement_of_the_methods": "Each of the defect's volumes and slopes has 3 methods. Of the 14 that aren't close to zero, they agree on every sign, and their range is a median 9% of the largest size. They agree on the order of the charges' volumes.", "series_in_HSE06": {"hydrostatic_pressure": {"volume_change_%": [-1.5, 0.0, 1.5], "pressure_GPa": [3.38, 0.0, -3.06], "band_gap_eV": [5.668, 5.627, 5.598], "charge_+1": {"change_in_formation_energy_meV": [162, 0, -173], "the_same_at_the_conduction_band_meV": [204, 0, -202], "mean_distance_from_La_to_its_6_nearest_O_Å": [2.368, 2.375, 2.382], "mean_distance_from_an_empty_site_of_O_to_its_neighbours_Å": [2.188, 2.208, 2.228]}, "charge_0": {"change_in_formation_energy_meV": [169, 0, -171], "mean_distance_from_La_to_its_6_nearest_O_Å": [2.388, 2.397, 2.405], "mean_distance_from_an_empty_site_of_O_to_its_neighbours_Å": [2.096, 2.114, 2.132]}, "charge_-1": {"change_in_formation_energy_meV": [192, 0, -188], "mean_distance_from_La_to_its_6_nearest_O_Å": [2.403, 2.412, 2.422], "mean_distance_from_an_empty_site_of_O_to_its_neighbours_Å": [2.026, 2.041, 2.055]}, "(+1/0)_above_the_valence_band_eV": [3.952, 3.945, 3.947], "(0/-1)_above_the_valence_band_eV": [4.588, 4.565, 4.548]}, "biaxial_strain_on_(0 0 1)": {"strain_%": [-2.0, -1.0, 0.0, 1.0, 2.0], "stress_GPa": [-10.21, -4.89, 0.0, 4.36, 8.01], "volume_change_per_unit_strain": 1.42, "band_gap_eV": [5.648, 5.638, 5.627, 5.625, 5.643], "rise_of_the_valence_top_beyond_its_mean_slope_meV": [0, -1, 0, -4, -19], "charge_+1": {"change_in_formation_energy_meV": [207, 111, 0, -125, -260], "the_same_at_the_conduction_band_meV": [228, 122, 0, -126, -243], "mean_distance_from_La_to_its_6_nearest_O_Å": [2.365, 2.369, 2.375, 2.382, 2.39], "mean_distance_from_an_empty_site_of_O_to_its_neighbours_Å": [2.172, 2.19, 2.208, 2.226, 2.243]}, "charge_0": {"change_in_formation_energy_meV": [258, 136, 0, -142, -281], "mean_distance_from_La_to_its_6_nearest_O_Å": [2.381, 2.389, 2.397, 2.405, 2.416], "mean_distance_from_an_empty_site_of_O_to_its_neighbours_Å": [2.086, 2.1, 2.114, 2.128, 2.142]}, "charge_-1": {"change_in_formation_energy_meV": [312, 164, 0, -164, -313], "mean_distance_from_La_to_its_6_nearest_O_Å": [2.395, 2.403, 2.412, 2.423, 2.433], "mean_distance_from_an_empty_site_of_O_to_its_neighbours_Å": [2.019, 2.03, 2.041, 2.051, 2.06]}, "(+1/0)_above_the_valence_band_eV": [3.997, 3.97, 3.945, 3.927, 3.923], "(0/-1)_above_the_valence_band_eV": [4.618, 4.593, 4.565, 4.543, 4.533]}, "uniaxial_stress_along_[1 0 0]": {"strain_%": [-1.0, 0.0, 1.0], "stress_GPa": [-3.24, 0.0, 2.98], "volume_change_per_unit_strain": 0.55, "band_gap_eV": [5.607, 5.627, 5.648], "charge_+1": {"change_in_formation_energy_meV": [72, 0, -74], "the_same_at_the_conduction_band_meV": [53, 0, -52], "mean_distance_from_La_to_its_6_nearest_O_Å": [2.372, 2.375, 2.377], "mean_distance_from_an_empty_site_of_O_to_its_neighbours_Å": [2.201, 2.208, 2.215]}, "charge_0": {"change_in_formation_energy_meV": [43, 0, -44], "mean_distance_from_La_to_its_6_nearest_O_Å": [2.394, 2.397, 2.4], "mean_distance_from_an_empty_site_of_O_to_its_neighbours_Å": [2.107, 2.114, 2.121]}, "charge_-1": {"change_in_formation_energy_meV": [20, 0, -23], "mean_distance_from_La_to_its_6_nearest_O_Å": [2.409, 2.412, 2.416], "mean_distance_from_an_empty_site_of_O_to_its_neighbours_Å": [2.035, 2.041, 2.045]}, "(+1/0)_above_the_valence_band_eV": [3.915, 3.945, 3.974], "(0/-1)_above_the_valence_band_eV": [4.543, 4.565, 4.587]}}, "run_times": ["HSE06 relaxation and search for lower states of the perfect supercell, in the DFT code (144 atoms): 38 s on one H100.", "HSE06 relaxation and search for lower states, in the DFT code, 3 runs (143 atoms): 39 to 68 s each on one H100.", "HSE06 relaxations and searches for lower states under strain of the perfect supercell, in the DFT code, 2 runs (144 atoms): 71 to 140 s each on one H200.", "HSE06 relaxations and searches for lower states under strain of the perfect supercell, in the DFT code (144 atoms): 72 s on one H100.", "HSE06 relaxations and searches for lower states under strain, in the DFT code, 3 runs (143 atoms): 216 to 322 s each on one H100.", "DD-r²SCAN relaxation and search for lower states of the perfect supercell, in the DFT code (144 atoms): 51 s on one H100.", "DD-r²SCAN relaxation and search for lower states, in the DFT code, 3 runs (143 atoms): 63 to 102 s each on one H100.", "r²SCAN relaxation and search for lower states of the perfect supercell, in the DFT code (144 atoms): 185 s on 8 vCPUs (AMD EPYC).", "r²SCAN relaxation and search for lower states, in the DFT code, 3 runs (143 atoms): 215 to 576 s each on 8 vCPUs (AMD EPYC)."]}